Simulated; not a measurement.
{"material": "I4/mmm TiAl₃(001) on Cmcm Sr₂Ta₂O₇(010)", "family": "metals on semiconductors and insulators", "design": {"substrate": "Sr2Ta2O7", "film": "TiAl3", "fit": 1}, "method": "One abrupt interface between two stoichiometric slabs in vacuum, at 0 K, with the film strained to the substrate. Indices are on the axes of each space group's standard setting. Each crystal was relaxed beforehand in r²SCAN+rVV10 in VASP. The learned potential PET-MAD ranked its faces and endings, and with D3 chose the arrangement, and but for magnetic metals and some other magnets set the film's thinning and inner displacements and each slab's far face, which DFT holds as they are. r²SCAN+rVV10 in our DFT code (PAW, 480 eV, dipole correction) relaxed up to 6 Å on each side of the interface, and the same atoms of each slab alone, for up to three pairs of endings. The values are those of the pair with the highest work of separation less the cost of its two cuts, which is the potential's less what the bare slabs gain in DFT. Band edges are those of the unstrained bulk crystals in HSE06, plus any spin–orbit shift from r²SCAN in VASP, lined up by the atoms' potentials in each slab's middle, and followed to the interface along any field there.", "check_against_measurements": {"summary": "The barriers were compared with published measurements on 249 pairs, whatever face was measured and with a pair's two barriers related by its measured gap, and were 0.45 eV off for electrons and 0.53 for holes (root mean square), with the largest misses on wide gaps. Their differences between two substrates under one metal beat predicting none, though for electrons only narrowly without the gaps of over 5 eV, but those between two metals on one substrate didn't: they were 0.44 eV off against 0.38, though 70% of those measured at 0.2 eV or more had the right sign. The works were compared with those of 62 pairs, mostly from liquid drops on ceramics or glass and then raised by 28% (the median by which the solid metals' calculated surface energies exceed their liquids' measured surface tensions), and were 0.76 J/m² too high on average, most of all on nitrides, SiC and diamond, and their differences were worse than predicting none (1.04 against 0.54 J/m²). The dipole is unchecked. Where two metals' barriers were calculated to differ by 0.65 eV or more, the measured difference was typically a third of that, so a ranking of metals is the calculation's, and may not hold in real contacts. The 25 electron barriers that were calculated at 0.6 eV or less, with 1.5 eV or more for holes, were 0.5 eV too low on average. About a fifth of the library was added after this comparison: most of its magnets, ordered alloys and semimetals, every crystal of over 24 atoms, and those with Pr, Nd or a noble gas. Eleven electron barriers with those metals, seven of them Cr's, were then 0.77 eV off, or 0.43 without Cr on BN, which was 2.2 eV too low. Three more were stopped unfinished.", "properties": {"electron barrier": {"bar": "missed, with an error in a change of substrate of 0.63 eV, against a bar of 0.40 and 1.31 for predicting no change", "least_change_taken_as_resolved": "0.65 eV"}, "hole barrier": {"bar": "missed, with an error in a change of substrate of 0.80 eV, against a bar of 0.40 and 1.71 for predicting no change", "least_change_taken_as_resolved": "0.8 eV"}}, "failed": {"a barrier's change between two metals on one substrate": "an error of 0.44 eV, against a bar of 0.40 and 0.38 for predicting no change", "work of separation": "an error in a change of 1.04 J/m², against a bar of 0.45 and 0.54 for predicting no change"}}, "known_limit": "Against measurements of liquid metals on crystals with a gap, this method's works of separation did worse than predicting no change. They are those of ideal, clean faces, and can be many times the measured ones, above all on diamond, SiC and nitrides. Our DFT code often warns that a k-mesh, which is shifted off Γ, lacks the crystal's symmetry. For 107 bulk crystals with that warning, the HSE06 gaps were within 0.1 eV of VASP's. Its effect on the slabs is untested.", "warnings": ["Nothing tests how far the two crystals would react in time, or whether this interface could be grown. Other faces, endings or oxygen contents can give very different values."], "caution": "Some of these results are doubtful; see the notes after them.", "substrate": {"formula": "Sr2Ta2O7", "space_group": "Cmcm", "lattice_lengths_A": [3.955, 27.185, 5.689], "face": "(010)", "cells_in_the_ending": 1, "outer_planes_before_relaxing": "SrO₂, TaO at 1.6 Å", "on_the_relaxed_bare_face": "each element's outermost atom lies at a depth of 0.0 Å for O, 0.5 Å for Sr and 1.2 Å for Ta", "hse06_gap_eV": 4.36, "r2scan_rvv10_gap_without_spin_orbit_coupling_eV": 3.43, "spin_orbit_coupling_included": true, "bare_ionisation_energy_eV": 7.56, "bare_electron_affinity_eV": 3.21}, "film": {"formula": "TiAl3", "space_group": "I4/mmm", "lattice_lengths_A": [3.816, 3.816, 8.548], "face": "(001)", "cells_in_the_ending": 1, "outer_planes_before_relaxing": "TiAl, Al₂ at 2.1 Å", "on_the_relaxed_bare_face": "each element's outermost atom lies at a depth of 0.0 Å for Al and 0.1 Å for Ti", "note": "The lattice lengths are the unstrained crystal's, and the bare levels the strained film's.", "bare_work_function_eV": 4.28}, "fit": "3 cells of TiAl₃(001) on 2 of Sr₂Ta₂O₇(010), with [100] along [100], in 45.0 Å² and 124 atoms; the film is strained by +3.6% and −0.6% in the plane and −0.4% along its normal", "values": {"electron_barrier_eV": -0.02, "hole_barrier_eV": 4.37, "work_of_separation_J_per_m2": 1.46, "shortest_distance_across_A": 1.95, "interface_dipole_eV": 1.09}, "standard_errors": {"electron_barrier_eV": 0.2, "hole_barrier_eV": 0.2, "interface_dipole_eV": 0.2}, "definitions": {"electron_barrier_eV": "The substrate's conduction edge less the Fermi level.", "hole_barrier_eV": "The Fermi level less the substrate's valence edge.", "work_of_separation_J_per_m2": "The energy to part the interface into two relaxed slabs, with the film still strained.", "shortest_distance_across_A": "The shortest distance between an atom of the substrate and one of the film.", "interface_dipole_eV": "How far joining raises the film's levels against the substrate's, from where a common vacuum level puts them.", "standard_errors": "Rough allowances for tied endings, a field in a slab, charge in r²SCAN's bands or a semimetal's gap on the k-mesh. They aren't statistical, and leave out the method's own error."}, "search": ["the learned potential PET-MAD, with D3's dispersion, relaxed 32 placings of 2 pairs of endings, and has a work of separation of 1.50 J/m² for this one", "Sr₂Ta₂O₇ ends, before relaxing and in one cell of its face, in SrO₂, TaO at 1.6 Å", "TiAl₃ ends, before relaxing and in one cell of its face, in TiAl, Al₂ at 2.1 Å"], "other_endings": ["in the same DFT with TiAl₃ ending in Al₂, TiAl at 2.1 Å, which ranks 0.78 J/m² behind: electron barrier −0.04 eV, hole barrier 4.40 eV, dipole +1.11 eV and work of separation 0.72 J/m², with a bare work function of 4.27 eV for TiAl₃ and Al–O nearest across (its joined cell's furthest atom, of Sr, moved 1.21 Å; less sure, for charge in r²SCAN's own bands, a negative barrier and a rearranged joined cell)"], "bonding": "shortest distance across 1.95 Å (Ti–O, the film's atom first); contacts within 1.17 times their covalent radii and 0.7 Å of both atoms' shortest: Ti–O 8.9 per nm² at 1.95–2.22 Å, Al–Sr 2.2 per nm² at 3.24 Å", "structure": {"cell_A": [[3.955, 0.0, 0.0], [0.0, 11.379, 0.0], [0.0, 0.0, 50.4]], "symbols": "Sr O O Ta O O O Ta Sr O O O O Sr Ta O O O Ta O O Sr Sr O O Ta O O O Ta Sr O O O O Sr Ta O O O Ta O O Sr Sr O O Ta O O O Ta Sr O O O O Sr Ta O O O Ta O O Sr Sr O O Ta O O O Ta Sr O O O O Sr Ta O O O Ta O O Sr Al Al Ti Al Al Al Ti Al Al Al Ti Al Al Al Ti Al Al Al Ti Al Al Al Ti Al Al Al Ti Al Al Al Ti Al Al Al Ti Al", "substrate_atoms": 88, "positions_from_the_learned_potential_A": [[0.0, 4.26, 7.11], [1.98, 2.86, 6.61], [1.98, 11.35, 6.62], [1.98, 1.42, 7.72], [0.0, 1.42, 8.09], [1.97, 2.82, 9.45], [1.98, 0.03, 9.46], [1.98, 4.27, 10.68], [0.01, 1.42, 10.69], [0.0, 4.27, 10.89], [1.98, 2.84, 12.17], [1.98, 0.0, 12.17], [3.95, 1.42, 13.45], [3.95, 4.27, 13.62], [1.98, 1.42, 13.67], [1.98, 2.89, 14.87], [1.98, 5.64, 14.87], [3.95, 4.27, 16.23], [1.98, 4.27, 16.52], [1.98, 2.91, 17.79], [1.98, 5.63, 17.79], [3.95, 1.42, 17.96], [1.98, 4.27, 19.97], [0.0, 2.78, 20.14], [0.0, 0.06, 20.14], [0.0, 1.42, 21.41], [1.98, 1.42, 21.7], [3.95, 2.8, 23.06], [3.95, 0.05, 23.06], [0.0, 4.27, 24.26], [1.98, 1.42, 24.31], [1.98, 4.27, 24.48], [0.0, 2.84, 25.76], [0.0, 0.0, 25.76], [1.98, 1.42, 27.13], [1.98, 4.25, 27.17], [0.0, 1.42, 27.22], [3.95, 2.87, 28.53], [3.95, 5.7, 28.51], [1.98, 4.34, 29.81], [0.0, 4.35, 30.07], [3.95, 2.87, 31.29], [0.0, 5.8, 31.26], [1.98, 1.4, 30.55], [0.0, 9.95, 7.11], [1.98, 8.55, 6.61], [1.98, 5.66, 6.62], [1.98, 7.11, 7.72], [0.0, 7.11, 8.09], [1.97, 8.51, 9.45], [1.98, 5.72, 9.46], [1.98, 9.96, 10.68], [0.01, 7.11, 10.69], [0.0, 9.96, 10.89], [1.98, 8.53, 12.17], [1.98, 5.69, 12.17], [3.95, 7.11, 13.45], [3.95, 9.96, 13.62], [1.98, 7.11, 13.67], [1.98, 8.58, 14.87], [1.98, 11.33, 14.87], [3.95, 9.96, 16.23], [1.98, 9.96, 16.52], [1.98, 8.6, 17.79], [1.98, 11.32, 17.79], [3.95, 7.11, 17.96], [1.98, 9.96, 19.97], [0.0, 8.47, 20.14], [0.0, 5.75, 20.14], [0.0, 7.11, 21.41], [1.98, 7.11, 21.7], [3.95, 8.49, 23.06], [3.95, 5.74, 23.06], [0.0, 9.96, 24.26], [1.98, 7.11, 24.31], [1.98, 9.96, 24.48], [0.0, 8.53, 25.76], [0.0, 5.69, 25.76], [1.98, 7.11, 27.12], [1.98, 9.98, 27.18], [0.0, 7.11, 27.15], [3.95, 8.54, 28.5], [0.0, 11.36, 28.54], [1.98, 9.89, 29.81], [0.0, 9.86, 30.07], [0.0, 8.4, 31.25], [3.95, 11.33, 31.3], [1.98, 7.1, 30.18], [1.97, 3.32, 43.79], [3.95, 5.21, 43.79], [3.95, 3.32, 41.78], [1.97, 5.21, 41.71], [3.95, 5.21, 39.65], [1.97, 3.31, 39.63], [1.98, 5.24, 37.49], [3.95, 3.34, 37.58], [1.97, 3.35, 35.49], [3.95, 5.22, 35.36], [0.0, 7.11, 33.03], [1.98, 5.17, 33.49], [1.97, 10.9, 43.79], [3.95, 1.42, 43.79], [3.95, 10.9, 41.78], [1.97, 1.42, 41.71], [3.95, 1.42, 39.65], [1.97, 10.9, 39.63], [1.98, 1.42, 37.54], [3.95, 10.87, 37.58], [1.97, 10.87, 35.49], [3.95, 1.42, 35.52], [3.95, 3.2, 33.24], [1.98, 1.42, 33.73], [1.97, 7.11, 43.79], [3.95, 9.01, 43.79], [3.95, 7.11, 41.78], [1.97, 9.01, 41.71], [3.95, 9.01, 39.65], [1.97, 7.11, 39.63], [1.98, 8.97, 37.49], [3.95, 7.11, 37.52], [1.97, 7.11, 35.34], [3.95, 9.0, 35.36], [3.95, 11.01, 33.25], [1.98, 9.05, 33.49]], "relaxed_positions_A": [[0.0, 4.26, 7.11], [1.98, 2.86, 6.61], [1.98, 11.35, 6.62], [1.98, 1.42, 7.72], [0.0, 1.42, 8.09], [1.97, 2.82, 9.45], [1.98, 0.03, 9.46], [1.98, 4.27, 10.68], [0.01, 1.42, 10.69], [0.0, 4.27, 10.89], [1.98, 2.84, 12.17], [1.98, 0.0, 12.17], [3.95, 1.42, 13.45], [3.95, 4.27, 13.62], [1.98, 1.42, 13.67], [1.98, 2.89, 14.87], [1.98, 5.64, 14.87], [3.95, 4.27, 16.23], [1.98, 4.27, 16.52], [1.98, 2.91, 17.79], [1.98, 5.63, 17.79], [3.95, 1.42, 17.96], [1.98, 4.27, 19.97], [0.0, 2.78, 20.14], [0.0, 0.06, 20.14], [0.0, 1.42, 21.41], [1.98, 1.42, 21.7], [3.95, 2.8, 23.06], [3.95, 0.05, 23.06], [0.0, 4.27, 24.26], [1.98, 1.42, 24.31], [1.98, 4.27, 24.48], [0.0, 2.84, 25.76], [0.0, 0.0, 25.76], [1.98, 1.42, 27.12], [1.98, 4.25, 27.19], [0.0, 1.42, 27.23], [3.95, 2.87, 28.54], [3.95, 5.67, 28.51], [1.98, 4.3, 29.84], [-0.0, 4.35, 30.08], [3.95, 2.89, 31.34], [-0.0, 5.81, 31.25], [1.98, 1.42, 30.53], [0.0, 9.95, 7.11], [1.98, 8.55, 6.61], [1.98, 5.66, 6.62], [1.98, 7.11, 7.72], [0.0, 7.11, 8.09], [1.97, 8.51, 9.45], [1.98, 5.72, 9.46], [1.98, 9.96, 10.68], [0.01, 7.11, 10.69], [0.0, 9.96, 10.89], [1.98, 8.53, 12.17], [1.98, 5.69, 12.17], [3.95, 7.11, 13.45], [3.95, 9.96, 13.62], [1.98, 7.11, 13.67], [1.98, 8.58, 14.87], [1.98, 11.33, 14.87], [3.95, 9.96, 16.23], [1.98, 9.96, 16.52], [1.98, 8.6, 17.79], [1.98, 11.32, 17.79], [3.95, 7.11, 17.96], [1.98, 9.96, 19.97], [0.0, 8.47, 20.14], [0.0, 5.75, 20.14], [0.0, 7.11, 21.41], [1.98, 7.11, 21.7], [3.95, 8.49, 23.06], [3.95, 5.74, 23.06], [0.0, 9.96, 24.26], [1.98, 7.11, 24.31], [1.98, 9.96, 24.48], [0.0, 8.53, 25.76], [0.0, 5.69, 25.76], [1.98, 7.11, 27.13], [1.98, 9.97, 27.19], [0.0, 7.11, 27.16], [3.95, 8.56, 28.5], [-0.0, 11.36, 28.55], [1.98, 9.92, 29.84], [-0.0, 9.87, 30.08], [-0.0, 8.4, 31.24], [3.95, 11.33, 31.34], [1.98, 7.11, 30.24], [1.98, 3.32, 43.84], [3.96, 5.22, 43.84], [3.96, 3.32, 41.83], [1.98, 5.22, 41.76], [3.95, 5.21, 39.7], [1.98, 3.32, 39.68], [1.98, 5.23, 37.54], [3.95, 3.33, 37.62], [1.98, 3.33, 35.54], [3.95, 5.22, 35.43], [-0.0, 7.11, 33.05], [1.98, 5.2, 33.54], [1.98, 10.91, 43.84], [3.96, 1.42, 43.84], [3.96, 10.9, 41.83], [1.98, 1.42, 41.76], [3.95, 1.42, 39.7], [1.98, 10.9, 39.68], [1.98, 1.42, 37.6], [3.95, 10.89, 37.62], [1.98, 10.89, 35.54], [3.95, 1.42, 35.57], [3.95, 3.2, 33.26], [1.98, 1.42, 33.77], [1.98, 7.11, 43.84], [3.96, 9.01, 43.84], [3.96, 7.11, 41.83], [1.98, 9.01, 41.76], [3.95, 9.01, 39.7], [1.98, 7.11, 39.68], [1.98, 8.99, 37.54], [3.95, 7.11, 37.58], [1.98, 7.11, 35.41], [3.95, 8.99, 35.43], [3.95, 11.02, 33.26], [1.98, 9.02, 33.54]], "largest_force_eV_per_A": 0.031}, "notes_on_the_results": {"warnings": ["The Fermi level has reached r²SCAN's own conduction band, whose carriers hold it back, so the barriers are less sure. The edges are read just behind the relaxed atoms.", "A negative barrier's size isn't reliable, since the edges were corrected after the charge had settled, and the k-mesh misses the band's extremum. It means that there is little or no barrier, and that the other is about the gap.", "The joined cell has rearranged, moving an atom of Sr in Sr₂Ta₂O₇ by 1.3 Å, and another search could end elsewhere."]}, "run_times": ["structure search with the learned potential PET-MAD and D3 (124 atoms): 249 s on 16 vCPUs (Intel Xeon).", "r²SCAN+rVV10 potentials and edges of a bulk crystal in our DFT code (22 atoms): 7 s on 16 vCPUs (AMD EPYC).", "HSE06 band edges of a bulk crystal in our DFT code (22 atoms): 16 s on 60 vCPUs (Intel Xeon).", "r²SCAN+rVV10 relaxation of a slab in our DFT code, 5 runs (36 to 124 atoms): 23 to 260 s each on 16 vCPUs (AMD EPYC, Intel Xeon).", "r²SCAN+rVV10 single point of a slab in our DFT code, 5 runs (36 to 124 atoms): 18 to 372 s each on 16 vCPUs (Intel Xeon)."]}